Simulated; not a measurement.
{"material": "F-43m CdTe(110) on Pnnm CaCl₂(110)", "family": "junctions of semiconductors and insulators", "design": {"substrate": "CaCl2", "film": "CdTe", "fit": 1}, "method": "One abrupt interface between two stoichiometric slabs in vacuum, at 0 K, with the film strained to the substrate. Indices are on the axes of each space group's standard setting. Each crystal was relaxed beforehand in r²SCAN+rVV10 in VASP. The learned potential PET-MAD ranked its faces and endings, and with D3 chose the arrangement, and but for magnetic metals and some other magnets set the film's thinning and inner displacements and each slab's far face, which DFT holds as they are. r²SCAN+rVV10 in our DFT code (PAW, 480 eV, dipole correction) relaxed up to 6 Å on each side of the interface, and the same atoms of each slab alone, for up to three pairs of endings. The values are those of the pair with the highest work of separation less the cost of its two cuts, which is the potential's less what the bare slabs gain in DFT. Band edges are those of the unstrained bulk crystals in HSE06, plus any spin–orbit shift from r²SCAN in VASP, lined up by the atoms' potentials in each slab's middle, and followed to the interface along any field there.", "check_against_measurements": {"summary": "The valence offsets were compared with published measurements on 103 pairs, whatever face was measured, and the conduction offsets on 40, many of them derived from measured gaps. They were 0.91 and 0.93 eV off (root mean square). Half of the valence offsets were within 0.38 eV, but 19 missed by over 1 eV, and the worst by 3.9 eV. Sorted afterwards, those with a face that is said to be made neutral by a partly filled plane, or with a warning of a field, did no better than predicting no change, and those with a gap of over 6 eV were about 1.2 eV off. The work and the dipole are unchecked. About a fifth of the library was added after this comparison: most of its magnets, ordered alloys and semimetals, every crystal of over 24 atoms, and those with Pr, Nd or a noble gas.", "properties": {"valence offset": {"bar": "missed, with a mean error in a change of 0.92 eV, against a bar of 0.35 and 1.76 for predicting no change", "least_change_taken_as_resolved": "0.95 eV"}, "conduction offset": {"bar": "missed, with a mean error in a change of 0.70 eV, against a bar of 0.35 and 1.42 for predicting no change", "least_change_taken_as_resolved": "0.95 eV"}}}, "known_limit": "Our DFT code often warns that a k-mesh, which is shifted off Γ, lacks the crystal's symmetry. For 107 bulk crystals with that warning, the HSE06 gaps were within 0.1 eV of VASP's. Its effect on the slabs is untested.", "warnings": ["Nothing tests how far the two crystals would react in time, or whether this interface could be grown. Other faces, endings or oxygen contents can give very different values."], "caution": "Some of these results are doubtful; see the notes after them.", "substrate": {"formula": "CaCl2", "space_group": "Pnnm", "lattice_lengths_A": [6.204, 6.471, 4.142], "face": "(110)", "cells_in_the_ending": 1, "outer_planes_before_relaxing": "Cl, Ca₂Cl at 1.7 Å, Cl at 2.1 Å", "on_the_relaxed_bare_face": "each element's outermost atom lies at a depth of 0.0 Å for Cl and 1.6 Å for Ca", "hse06_gap_eV": 7.04, "r2scan_rvv10_gap_without_spin_orbit_coupling_eV": 6.0, "spin_orbit_coupling_included": false, "bare_ionisation_energy_eV": 8.71, "bare_electron_affinity_eV": 1.67}, "film": {"formula": "CdTe", "space_group": "F-43m", "lattice_lengths_A": [6.527, 6.527, 6.527], "face": "(110)", "cells_in_the_ending": 1, "outer_planes_before_relaxing": "CdTe, CdTe at 2.3 Å", "on_the_relaxed_bare_face": "each element's outermost atom lies at a depth of 0.0 Å for Te and 0.8 Å for Cd", "note": "The lattice lengths are the unstrained crystal's, and the bare levels the strained film's.", "hse06_gap_eV": 1.29, "r2scan_rvv10_gap_without_spin_orbit_coupling_eV": 1.17, "spin_orbit_coupling_included": true, "bare_ionisation_energy_eV": 5.37, "bare_electron_affinity_eV": 4.08}, "fit": "4 cells of CdTe(110) on 3 of CaCl₂(110), with [1-10] along [1-10], in 111.4 Å² and 170 atoms; the film is strained by −2.9% and −4.8% in the plane and +4.3% along its normal", "values": {"valence_offset_eV": 3.06, "conduction_offset_eV": -2.69, "work_of_separation_J_per_m2": 0.21, "shortest_distance_across_A": 2.76, "interface_dipole_eV": -0.28, "alignment": "straddling (type I), with the lower conduction edge in CdTe and the higher valence edge in CdTe"}, "standard_errors": {}, "definitions": {"valence_offset_eV": "The film's valence edge less the substrate's.", "conduction_offset_eV": "The film's conduction edge less the substrate's.", "work_of_separation_J_per_m2": "The energy to part the interface into two relaxed slabs, with the film still strained.", "shortest_distance_across_A": "The shortest distance between an atom of the substrate and one of the film.", "interface_dipole_eV": "How far joining raises the film's levels against the substrate's, from where a common vacuum level puts them."}, "search": ["the learned potential PET-MAD, with D3's dispersion, relaxed 32 placings, and has a work of separation of 0.21 J/m² for this one", "CaCl₂ ends, before relaxing and in one cell of its face, in Cl, Ca₂Cl at 1.7 Å, Cl at 2.1 Å", "CdTe ends, before relaxing and in one cell of its face, in CdTe, CdTe at 2.3 Å"], "other_endings": [], "bonding": "shortest distance across 2.76 Å (Cd–Cl, the film's atom first); contacts within 1.17 times their covalent radii and 0.7 Å of both atoms' shortest: Cd–Cl 1.8 per nm² at 2.76–2.77 Å, Te–Ca 1.8 per nm² at 3.53–3.56 Å", "structure": {"cell_A": [[0.0, 8.964, 0.0], [-12.427, 0.0, 0.0], [0.0, 0.0, 60.48]], "symbols": "Cl Cl Ca Ca Cl Cl Cl Cl Ca Ca Cl Cl Cl Cl Ca Ca Cl Cl Cl Cl Ca Ca Cl Cl Cl Cl Ca Ca Cl Cl Cl Cl Ca Ca Cl Cl Cl Cl Ca Ca Cl Cl Cl Cl Ca Ca Cl Cl Cl Cl Ca Ca Cl Cl Cl Cl Ca Ca Cl Cl Cl Cl Ca Ca Cl Cl Cl Cl Ca Ca Cl Cl Cl Cl Ca Ca Cl Cl Cl Cl Ca Ca Cl Cl Cl Cl Ca Ca Cl Cl Cd Te Cd Te Cd Te Cd Te Cd Te Cd Te Cd Te Cd Te Cd Te Cd Te Cd Te Cd Te Cd Te Cd Te Cd Te Cd Te Cd Te Cd Te Cd Te Cd Te Cd Te Cd Te Cd Te Cd Te Cd Te Cd Te Cd Te Cd Te Cd Te Cd Te Cd Te Cd Te Cd Te Cd Te Cd Te Cd Te Cd Te Cd Te Cd Te Cd Te", "substrate_atoms": 90, "positions_from_the_learned_potential_A": [[-8.29, 4.21, 7.63], [-6.21, 0.99, 8.77], [-8.29, 8.3, 9.43], [-6.22, 3.8, 9.24], [-6.21, 6.58, 9.72], [-8.29, 3.45, 11.1], [-8.28, 8.75, 12.05], [-6.21, 5.68, 13.52], [-8.28, 3.91, 13.8], [-6.21, 8.4, 13.8], [-6.21, 2.15, 14.08], [-8.28, 8.19, 15.57], [-8.28, 4.31, 16.5], [-6.21, 1.39, 18.0], [-8.28, 8.59, 18.28], [-6.21, 4.1, 18.28], [-6.21, 6.82, 18.56], [-8.28, 3.9, 20.05], [-8.28, 0.02, 20.98], [-6.21, 6.06, 22.48], [-8.28, 4.29, 22.76], [-6.21, 8.78, 22.76], [-6.21, 2.53, 23.04], [-8.31, 8.51, 24.56], [-8.37, 4.97, 25.37], [-6.1, 1.56, 26.3], [-8.29, 0.25, 27.29], [-6.25, 4.34, 26.93], [-6.23, 7.22, 27.8], [-8.2, 3.11, 28.28], [-4.14, 4.21, 7.63], [-2.07, 0.99, 8.77], [-4.14, 8.3, 9.43], [-2.07, 3.8, 9.24], [-2.07, 6.58, 9.72], [-4.14, 3.45, 11.1], [-4.14, 8.75, 12.05], [-2.07, 5.68, 13.52], [-4.14, 3.91, 13.8], [-2.07, 8.4, 13.8], [-2.07, 2.15, 14.08], [-4.14, 8.19, 15.57], [-4.14, 4.31, 16.5], [-2.07, 1.39, 18.0], [-4.14, 8.59, 18.28], [-2.07, 4.1, 18.28], [-2.07, 6.82, 18.56], [-4.14, 3.9, 20.05], [-4.14, 0.02, 20.98], [-2.07, 6.06, 22.48], [-4.14, 4.29, 22.76], [-2.07, 8.78, 22.76], [-2.07, 2.53, 23.04], [-4.1, 8.34, 24.51], [-3.98, 4.72, 25.49], [-2.0, 1.6, 26.75], [-4.14, 8.92, 27.16], [-2.08, 4.27, 27.54], [-2.11, 7.08, 27.61], [-4.48, 3.36, 28.65], [-0.0, 4.21, 7.63], [-10.36, 0.99, 8.77], [-0.0, 8.3, 9.43], [-10.36, 3.8, 9.24], [-10.36, 6.58, 9.72], [-0.0, 3.45, 11.1], [-0.0, 8.75, 12.05], [-10.36, 5.68, 13.52], [0.0, 3.91, 13.8], [-10.36, 8.4, 13.8], [-10.36, 2.15, 14.08], [0.0, 8.19, 15.57], [0.0, 4.31, 16.5], [-10.36, 1.39, 18.0], [0.0, 8.59, 18.28], [-10.36, 4.1, 18.28], [-10.36, 6.82, 18.56], [0.0, 3.9, 20.05], [0.0, 0.02, 20.98], [-10.36, 6.06, 22.48], [0.0, 4.29, 22.76], [-10.36, 8.78, 22.76], [-10.36, 2.53, 23.04], [-0.01, 8.28, 24.46], [-0.11, 4.69, 25.56], [-10.56, 1.58, 26.54], [-0.02, 8.73, 27.06], [-10.35, 4.32, 27.15], [-10.32, 7.15, 27.68], [-12.19, 3.64, 29.03], [-0.93, 5.22, 52.01], [-12.0, 2.98, 52.85], [-4.62, 2.98, 50.31], [-2.94, 5.22, 50.13], [-1.41, 5.2, 47.8], [-12.18, 2.96, 47.8], [-10.73, 2.96, 45.4], [-2.86, 5.2, 45.4], [-1.41, 5.2, 42.99], [-12.18, 2.96, 42.99], [-4.52, 2.96, 40.59], [-2.86, 5.2, 40.58], [-1.41, 5.2, 38.18], [-12.18, 2.96, 38.18], [-4.52, 2.96, 35.77], [-2.86, 5.2, 35.77], [-1.37, 5.14, 33.39], [-12.18, 2.9, 33.39], [-4.04, 3.01, 31.36], [-2.57, 5.3, 30.91], [-7.14, 5.22, 52.01], [-5.79, 2.98, 52.85], [-10.83, 2.98, 50.31], [-9.15, 5.22, 50.13], [-7.62, 5.2, 47.8], [-5.97, 2.96, 47.8], [-4.52, 2.96, 45.4], [-9.08, 5.2, 45.4], [-7.62, 5.2, 42.99], [-5.97, 2.96, 42.99], [-10.73, 2.96, 40.59], [-9.08, 5.2, 40.58], [-7.62, 5.2, 38.18], [-5.97, 2.96, 38.18], [-10.73, 2.96, 35.77], [-9.08, 5.2, 35.77], [-7.67, 5.15, 33.32], [-5.97, 2.93, 33.36], [-10.51, 3.11, 31.16], [-8.87, 5.31, 30.84], [-0.93, 0.74, 52.01], [-12.0, 7.46, 52.85], [-4.62, 7.46, 50.31], [-2.94, 0.74, 50.13], [-1.41, 0.72, 47.8], [-12.18, 7.45, 47.8], [-10.73, 7.45, 45.4], [-2.86, 0.72, 45.4], [-1.41, 0.72, 42.99], [-12.18, 7.45, 42.99], [-4.52, 7.45, 40.59], [-2.86, 0.72, 40.58], [-1.41, 0.72, 38.18], [-12.18, 7.45, 38.18], [-4.52, 7.45, 35.77], [-2.86, 0.72, 35.77], [-1.56, 0.77, 33.24], [-12.32, 7.5, 33.52], [-4.12, 7.45, 31.61], [-2.7, 0.66, 30.66], [-7.14, 0.74, 52.01], [-5.79, 7.46, 52.85], [-10.83, 7.46, 50.31], [-9.15, 0.74, 50.13], [-7.62, 0.72, 47.8], [-5.97, 7.45, 47.8], [-4.52, 7.45, 45.4], [-9.08, 0.72, 45.4], [-7.62, 0.72, 42.99], [-5.97, 7.45, 42.99], [-10.73, 7.45, 40.59], [-9.08, 0.72, 40.58], [-7.62, 0.72, 38.18], [-5.97, 7.45, 38.18], [-10.73, 7.45, 35.77], [-9.08, 0.72, 35.77], [-7.78, 0.8, 33.2], [-6.11, 7.5, 33.47], [-10.34, 7.44, 31.64], [-9.1, 0.73, 30.7]], "relaxed_positions_A": [[-8.29, 4.21, 7.63], [-6.21, 0.99, 8.77], [-8.29, 8.3, 9.43], [-6.22, 3.8, 9.24], [-6.21, 6.58, 9.72], [-8.29, 3.45, 11.1], [-8.28, 8.75, 12.05], [-6.21, 5.68, 13.52], [-8.28, 3.91, 13.8], [-6.21, 8.4, 13.8], [-6.21, 2.15, 14.08], [-8.28, 8.19, 15.57], [-8.28, 4.31, 16.5], [-6.21, 1.39, 18.0], [-8.28, 8.59, 18.28], [-6.21, 4.1, 18.28], [-6.21, 6.82, 18.56], [-8.28, 3.9, 20.05], [-8.28, 0.02, 20.98], [-6.21, 6.06, 22.48], [-8.28, 4.29, 22.76], [-6.21, 8.78, 22.76], [-6.21, 2.53, 23.04], [-8.31, 8.51, 24.56], [-8.37, 4.97, 25.37], [-6.1, 1.56, 26.3], [-8.29, 0.25, 27.29], [-6.25, 4.34, 26.93], [-6.23, 7.22, 27.8], [-8.2, 3.11, 28.28], [-4.14, 4.21, 7.63], [-2.07, 0.99, 8.77], [-4.14, 8.3, 9.43], [-2.07, 3.8, 9.24], [-2.07, 6.58, 9.72], [-4.14, 3.45, 11.1], [-4.14, 8.75, 12.05], [-2.07, 5.68, 13.52], [-4.14, 3.91, 13.8], [-2.07, 8.4, 13.8], [-2.07, 2.15, 14.08], [-4.14, 8.19, 15.57], [-4.14, 4.31, 16.5], [-2.07, 1.39, 18.0], [-4.14, 8.59, 18.28], [-2.07, 4.1, 18.28], [-2.07, 6.82, 18.56], [-4.14, 3.9, 20.05], [-4.14, 0.02, 20.98], [-2.07, 6.06, 22.48], [-4.14, 4.29, 22.76], [-2.07, 8.78, 22.76], [-2.07, 2.53, 23.04], [-4.1, 8.34, 24.51], [-3.98, 4.72, 25.49], [-2.0, 1.6, 26.75], [-4.14, 8.92, 27.16], [-2.08, 4.27, 27.54], [-2.11, 7.08, 27.61], [-4.48, 3.36, 28.65], [-0.0, 4.21, 7.63], [-10.36, 0.99, 8.77], [-0.0, 8.3, 9.43], [-10.36, 3.8, 9.24], [-10.36, 6.58, 9.72], [-0.0, 3.45, 11.1], [-0.0, 8.75, 12.05], [-10.36, 5.68, 13.52], [0.0, 3.91, 13.8], [-10.36, 8.4, 13.8], [-10.36, 2.15, 14.08], [0.0, 8.19, 15.57], [0.0, 4.31, 16.5], [-10.36, 1.39, 18.0], [0.0, 8.59, 18.28], [-10.36, 4.1, 18.28], [-10.36, 6.82, 18.56], [0.0, 3.9, 20.05], [0.0, 0.02, 20.98], [-10.36, 6.06, 22.48], [0.0, 4.29, 22.76], [-10.36, 8.78, 22.76], [-10.36, 2.53, 23.04], [-0.01, 8.28, 24.46], [-0.11, 4.69, 25.56], [-10.56, 1.58, 26.54], [-0.02, 8.73, 27.06], [-10.35, 4.32, 27.15], [-10.32, 7.15, 27.68], [-12.19, 3.64, 29.03], [-0.93, 5.22, 52.01], [-12.0, 2.98, 52.85], [-4.62, 2.98, 50.31], [-2.94, 5.22, 50.13], [-1.41, 5.2, 47.8], [-12.18, 2.96, 47.8], [-10.73, 2.96, 45.4], [-2.86, 5.2, 45.4], [-1.41, 5.2, 42.99], [-12.18, 2.96, 42.99], [-4.52, 2.96, 40.59], [-2.86, 5.2, 40.58], [-1.41, 5.2, 38.18], [-12.18, 2.96, 38.18], [-4.52, 2.96, 35.77], [-2.86, 5.2, 35.77], [-1.37, 5.14, 33.39], [-12.18, 2.9, 33.39], [-4.04, 3.01, 31.36], [-2.57, 5.3, 30.91], [-7.14, 5.22, 52.01], [-5.79, 2.98, 52.85], [-10.83, 2.98, 50.31], [-9.15, 5.22, 50.13], [-7.62, 5.2, 47.8], [-5.97, 2.96, 47.8], [-4.52, 2.96, 45.4], [-9.08, 5.2, 45.4], [-7.62, 5.2, 42.99], [-5.97, 2.96, 42.99], [-10.73, 2.96, 40.59], [-9.08, 5.2, 40.58], [-7.62, 5.2, 38.18], [-5.97, 2.96, 38.18], [-10.73, 2.96, 35.77], [-9.08, 5.2, 35.77], [-7.67, 5.15, 33.32], [-5.97, 2.93, 33.36], [-10.51, 3.11, 31.16], [-8.87, 5.31, 30.84], [-0.93, 0.74, 52.01], [-12.0, 7.46, 52.85], [-4.62, 7.46, 50.31], [-2.94, 0.74, 50.13], [-1.41, 0.72, 47.8], [-12.18, 7.45, 47.8], [-10.73, 7.45, 45.4], [-2.86, 0.72, 45.4], [-1.41, 0.72, 42.99], [-12.18, 7.45, 42.99], [-4.52, 7.45, 40.59], [-2.86, 0.72, 40.58], [-1.41, 0.72, 38.18], [-12.18, 7.45, 38.18], [-4.52, 7.45, 35.77], [-2.86, 0.72, 35.77], [-1.56, 0.77, 33.24], [-12.32, 7.5, 33.52], [-4.12, 7.45, 31.61], [-2.7, 0.66, 30.66], [-7.14, 0.74, 52.01], [-5.79, 7.46, 52.85], [-10.83, 7.46, 50.31], [-9.15, 0.74, 50.13], [-7.62, 0.72, 47.8], [-5.97, 7.45, 47.8], [-4.52, 7.45, 45.4], [-9.08, 0.72, 45.4], [-7.62, 0.72, 42.99], [-5.97, 7.45, 42.99], [-10.73, 7.45, 40.59], [-9.08, 0.72, 40.58], [-7.62, 0.72, 38.18], [-5.97, 7.45, 38.18], [-10.73, 7.45, 35.77], [-9.08, 0.72, 35.77], [-7.78, 0.8, 33.2], [-6.11, 7.5, 33.47], [-10.34, 7.44, 31.64], [-9.1, 0.73, 30.7]], "largest_force_eV_per_A": 0.075}, "notes_on_the_results": {"warnings": ["The joined cell has rearranged, moving an atom of Cl in CaCl₂ by 1.4 Å, and another search could end elsewhere."]}, "run_times": ["structure search with the learned potential PET-MAD and D3 (170 atoms): 199 s on 16 vCPUs (Intel Xeon).", "r²SCAN+rVV10 potentials and edges of a bulk crystal in our DFT code, 2 runs (2 to 6 atoms): 4 s each on 16 vCPUs (AMD EPYC).", "HSE06 band edges of a bulk crystal in our DFT code, 2 runs (2 to 6 atoms): 8 to 9 s each on 16 vCPUs (AMD EPYC).", "r²SCAN+rVV10 relaxation of a slab in our DFT code, 3 runs (80 to 170 atoms): 65 to 377 s each on 16 vCPUs (Intel Xeon).", "r²SCAN+rVV10 single point of a slab in our DFT code, 3 runs (80 to 170 atoms): 65 to 663 s each on 16 vCPUs (Intel Xeon)."]}